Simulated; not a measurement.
{"series": "Pairs of a vacancy of Zr with a defect on a site of Zr in monoclinic ZrO2, at the charge -3", "what_changes": "the partner", "about": "These values are gathered from the members' own records, and the series may have further members that aren't given here. A pair of members is compared in the methods that have both. The methods disagree on it if two put it in opposite orders, each by more than any stated margin, and it's otherwise too close to tell if one is within that margin. Signs are counted likewise. A percentage is null where the mean size is within the margin. Agreement between methods doesn't show that they're right.", "quantities": [{"quantity": "the relaxation volume with the Fermi level tied to the valence band's edge, in Å³", "methods_and_checks": ["Plane-wave PAW DFT, from supercells' stresses, with each method on its own lattice. Against measurements, and as a share of their mean size, HSE06 missed the volumes of 12 dopants in Si, Ge, GaAs and diamond by 20% on average, the pressure shifts of 16 levels in Si, Ge, GaAs and InP by 19%, and the traceless dipoles of 6 defects in Si and diamond by 26%, with every clear sign right. Most of those levels' shifts are largely the band's own. No other host was checked, and so no oxide or nitride."], "members": [{"member": "Nb on a site of Zr", "HSE06": 2.1, "DD-r²SCAN": 4.4, "r²SCAN": 4.0}, {"member": "Ta on a site of Zr", "HSE06": 2.1, "DD-r²SCAN": 4.2, "r²SCAN": 3.7}], "agreement": {"margin": 0.7, "all methods": {"on_each_member's_sign": {"agree": 2, "disagree": 0}, "on_each_pair's_order": {"agree": 0, "disagree": 0, "too_close_to_tell": 1}}, "DD-r²SCAN against HSE06": {"on_each_member's_sign": {"agree": 2, "disagree": 0}, "on_each_pair's_order": {"agree": 0, "disagree": 0, "too_close_to_tell": 1}, "mean_difference": 2.2, "mean_absolute_difference_as_percent_of_the_mean_size": 104.8, "mean_absolute_difference_in_changes_between_members_as_percent_of_their_mean_size": null}, "r²SCAN against HSE06": {"on_each_member's_sign": {"agree": 2, "disagree": 0}, "on_each_pair's_order": {"agree": 0, "disagree": 0, "too_close_to_tell": 1}, "mean_difference": 1.75, "mean_absolute_difference_as_percent_of_the_mean_size": 83.3, "mean_absolute_difference_in_changes_between_members_as_percent_of_their_mean_size": null}}}]}